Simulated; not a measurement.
{"series": "O at the Σ3 (112)[1-10] symmetric tilt boundary of bcc metals", "what_changes": "the host", "about": "These values are gathered from the members' own records, and the series may have further members that aren't given here. A pair of members is compared in the methods that have both. The methods disagree on it if two put it in opposite orders, each by more than any stated margin, and it's otherwise too close to tell if one is within that margin. Signs are counted likewise. A percentage is null where the mean size is within the margin. Agreement between methods doesn't show that they're right.", "quantities": [{"quantity": "segregation energy, in eV: the guest's lowest form at the boundary less its lowest in the bulk, so negative where it's bound", "methods_and_checks": ["r²SCAN relaxations, from a learned potential's search, with the other methods as single points on those structures, scaled to their own lattices. They're at 0 K, with one guest in a small periodic cell. In our tests on 14 cases in metals, twice the area moved the lowest segregation energy by 0.04 eV on average (6% of the mean size, and at most 0.20 eV), and the change in the work of separation by 0.05 eV on average (5% of the mean size, and at most 0.39 eV). Harder searches on other potentials found a form over 0.05 eV lower, in the bulk or at the boundary, in none of 40 random cases, and on the faces in 1 of 40. This sort missed its lab check, of segregation energies in metals. Differences between guests' enthalpies in one metal were off by 0.43 eV, or 139% of their measured size. The median of three of our higher-energy boundaries stood for a polycrystal. Ours is the lowest site's energy at 0 K, while a measurement is made hot, and averages over many sites."], "members": [{"member": "Mo", "r²SCAN": -1.6, "PBEsol": -1.52, "RPBE": -1.38}, {"member": "Ta", "r²SCAN": -0.32, "PBEsol": -0.35, "RPBE": -0.31}, {"member": "W", "r²SCAN": -1.77, "PBEsol": -1.67, "RPBE": -1.53}], "agreement": {"margin": 0.05, "all methods": {"on_each_member's_sign": {"agree": 3, "disagree": 0}, "on_each_pair's_order": {"agree": 3, "disagree": 0}}, "PBEsol against r²SCAN": {"on_each_member's_sign": {"agree": 3, "disagree": 0}, "on_each_pair's_order": {"agree": 3, "disagree": 0}, "mean_difference": 0.05, "mean_absolute_difference_as_percent_of_the_mean_size": 5.7, "mean_absolute_difference_in_changes_between_members_as_percent_of_their_mean_size": 9.0}, "RPBE against r²SCAN": {"on_each_member's_sign": {"agree": 3, "disagree": 0}, "on_each_pair's_order": {"agree": 3, "disagree": 0}, "mean_difference": 0.157, "mean_absolute_difference_as_percent_of_the_mean_size": 12.7, "mean_absolute_difference_in_changes_between_members_as_percent_of_their_mean_size": 15.9}}}, {"quantity": "change in the ideal work of separation, in eV for each guest, when the boundary is parted into two free faces, with the guest in its lowest form on or just under either face", "methods_and_checks": ["r²SCAN relaxations, from a learned potential's search, with the other methods as single points on those structures, scaled to their own lattices. They're at 0 K, with one guest in a small periodic cell. In our tests on 14 cases in metals, twice the area moved the lowest segregation energy by 0.04 eV on average (6% of the mean size, and at most 0.20 eV), and the change in the work of separation by 0.05 eV on average (5% of the mean size, and at most 0.39 eV). Harder searches on other potentials found a form over 0.05 eV lower, in the bulk or at the boundary, in none of 40 random cases, and on the faces in 1 of 40. This sort passed its lab check, of the sign of a guest's effect on cohesion in metals. Most of those measurements are loose, and the size of the change is unchecked."], "members": [{"member": "Mo", "r²SCAN": -2.51, "PBEsol": -2.49, "RPBE": -2.79}, {"member": "Ta", "note": "In r²SCAN, on the faces, the cell without the guest is magnetic, which may be an artefact.", "r²SCAN": -0.93, "PBEsol": -0.95, "RPBE": -1.24}, {"member": "W", "r²SCAN": -3.69, "PBEsol": -3.54, "RPBE": -3.86}], "agreement": {"margin": 0.05, "all methods": {"on_each_member's_sign": {"agree": 3, "disagree": 0}, "on_each_pair's_order": {"agree": 3, "disagree": 0}}, "PBEsol against r²SCAN": {"on_each_member's_sign": {"agree": 3, "disagree": 0}, "on_each_pair's_order": {"agree": 3, "disagree": 0}, "mean_difference": 0.05, "mean_absolute_difference_as_percent_of_the_mean_size": 2.7, "mean_absolute_difference_in_changes_between_members_as_percent_of_their_mean_size": 6.2}, "RPBE against r²SCAN": {"on_each_member's_sign": {"agree": 3, "disagree": 0}, "on_each_pair's_order": {"agree": 3, "disagree": 0}, "mean_difference": -0.253, "mean_absolute_difference_as_percent_of_the_mean_size": 10.7, "mean_absolute_difference_in_changes_between_members_as_percent_of_their_mean_size": 5.1}}}]}